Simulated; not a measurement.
{"formula": "Sc3Rh2Si2", "space_group": "Pbcm", "property": "magnetic ground state among collinear orders", "method": {"name": "r²SCAN", "program": "dft", "known_error": "On metals with no moment on V to Ni or in an f shell in our tests, it told rightly whether a magnet has a net moment or is an antiferromagnet in 4 of 7, gave moments to 7 of 18 that have no magnetic order, and made weak magnets' moments several times too large. Its competing phases and elements may have used any of our builds. Put on one zero, their energies agreed within 0.13 meV per atom in nine of ten, but about one magnetic run in fifty ended in another state."}, "notes": ["The moments are spins alone, and a site's is that within a sphere whose radius is about 0.4 of its atom's shortest bond.", "A label such as Sc1 counts that element's sites, in the structure's order.", "The polarisation is averaged over about 0.1 eV."], "caution": "Some of these results are doubtful; see the notes after them.", "structure": {"cell": {"a": 5.294, "b": 7.451, "c": 12.471}, "sites": [["Sc", "4d", 0.1247, 0.2396, 0.25], ["Sc", "8e", 0.3566, 0.6014, 0.104], ["Rh", "8e", 0.15, 0.5328, 0.5907], ["Si", "4c", 0.1234, 0.25, 0], ["Si", "4d", 0.3778, 0.8848, 0.25]], "relaxed_in": "r²SCAN", "starting_structure": "a guess, made by putting other elements into another crystal's structure, and relaxing or resizing it with learned potentials"}, "values": {"magnetic_order": "ferromagnetic", "kind_of_order_is_decided_in_this_method": false, "net_moment_μB_per_formula_unit": 0.37, "magnetisation_T": 0.035, "site_moments_μB": {"Sc1": 0.06, "Sc2": 0.06}, "spin_polarisation_at_fermi_level_percent": 1, "list_of_orders": [{"order": "parallel spins", "energy_meV_per_magnetic_atom": -0.9}, {"order": "no moments", "energy_meV_per_magnetic_atom": 0}]}, "ground_state": {"method": "r²SCAN", "program": "dft", "energy_above_hull_meV_per_atom": 57}, "notes_on_the_results": {"notes": ["By their coarse meshes of k-points, the list's energies can be several meV off.", "The magnetic order is undecided, since the lowest states are too close to rank with confidence. One of them has no moments, and the values are for another. DFT often gives a metal weak moments that the real one lacks, so this one's may not be real.", "No state is clearly lower than this one, of those found from 11 collinear starts. The list's distances and energies, per Sc, are from rougher runs with fewer k-points, on the structure relaxed from parallel spins. With the full k-points, and relaxed only where that promised a gain, the best other state lies 0.8 meV per Sc higher. One rougher run, whose opposed spins are slight within the atomic spheres, ended 0.1 meV per Sc above parallel spins, and isn't counted among the other states."]}}